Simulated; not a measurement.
{"material": "C2/m Ca₃V₂O₈(100) on I4/mmm SrO₂(001)", "family": "junctions of semiconductors and insulators", "design": {"substrate": "SrO2", "film": "Ca3V2O8", "fit": 1}, "method": "One abrupt interface between two stoichiometric slabs in vacuum, at 0 K, with the film strained to the substrate. Indices are on the axes of each space group's standard setting. Each crystal was relaxed beforehand in r²SCAN+rVV10 in VASP. The learned potential PET-MAD ranked its faces and endings, and with D3 chose the arrangement, and but for magnetic metals and some other magnets set the film's thinning and inner displacements and each slab's far face, which DFT holds as they are. r²SCAN+rVV10 in our DFT code (PAW, 480 eV, dipole correction) relaxed up to 6 Å on each side of the interface, and the same atoms of each slab alone, for up to three pairs of endings. The values are those of the pair with the highest work of separation less the cost of its two cuts, which is the potential's less what the bare slabs gain in DFT. Band edges are those of the unstrained bulk crystals in HSE06, plus any spin–orbit shift from r²SCAN in VASP, lined up by the atoms' potentials in each slab's middle, and followed to the interface along any field there.", "check_against_measurements": {"summary": "The valence offsets were compared with published measurements on 103 pairs, whatever face was measured, and the conduction offsets on 40, many of them derived from measured gaps. They were 0.91 and 0.93 eV off (root mean square). Half of the valence offsets were within 0.38 eV, but 19 missed by over 1 eV, and the worst by 3.9 eV. Sorted afterwards, those with a face that is said to be made neutral by a partly filled plane, or with a warning of a field, did no better than predicting no change, and those with a gap of over 6 eV were about 1.2 eV off. The work and the dipole are unchecked. About a fifth of the library was added after this comparison: most of its magnets, ordered alloys and semimetals, every crystal of over 24 atoms, and those with Pr, Nd or a noble gas.", "properties": {"valence offset": {"bar": "missed, with a mean error in a change of 0.92 eV, against a bar of 0.35 and 1.76 for predicting no change", "least_change_taken_as_resolved": "0.95 eV"}, "conduction offset": {"bar": "missed, with a mean error in a change of 0.70 eV, against a bar of 0.35 and 1.42 for predicting no change", "least_change_taken_as_resolved": "0.95 eV"}}}, "known_limit": "Our DFT code often warns that a k-mesh, which is shifted off Γ, lacks the crystal's symmetry. For 107 bulk crystals with that warning, the HSE06 gaps were within 0.1 eV of VASP's. Its effect on the slabs is untested.", "warnings": ["Nothing tests how far the two crystals would react in time, or whether this interface could be grown. Other faces, endings or oxygen contents can give very different values."], "caution": "Some of these results are doubtful; see the notes after them.", "substrate": {"formula": "SrO2", "space_group": "I4/mmm", "lattice_lengths_A": [3.532, 3.532, 6.64], "face": "(001)", "cells_in_the_ending": 1, "outer_planes_before_relaxing": "O, Sr at 0.7 Å, O at 1.5 Å", "on_the_relaxed_bare_face": "each element's outermost atom lies at a depth of 0.0 Å for O and 0.8 Å for Sr", "hse06_gap_eV": 4.7, "r2scan_rvv10_gap_without_spin_orbit_coupling_eV": 3.46, "spin_orbit_coupling_included": true, "bare_ionisation_energy_eV": 5.97, "bare_electron_affinity_eV": 1.27}, "film": {"formula": "Ca3V2O8", "space_group": "C2/m", "lattice_lengths_A": [9.512, 5.483, 7.035], "face": "(100)", "cells_in_the_ending": 1, "outer_planes_before_relaxing": "O, CaO at 0.4 Å, V at 1.2 Å, CaO₂ at 1.9 Å (the cut goes through a plane of O₂, and leaves it partly filled, with O)", "on_the_relaxed_bare_face": "each element's outermost atom lies at a depth of 0.0 Å for O, 0.6 Å for Ca and 1.1 Å for V", "note": "The lattice lengths are the unstrained crystal's, and the bare levels the strained film's.", "hse06_gap_eV": 5.0, "r2scan_rvv10_gap_without_spin_orbit_coupling_eV": 3.83, "spin_orbit_coupling_included": false, "bare_ionisation_energy_eV": 7.55, "bare_electron_affinity_eV": 2.54}, "fit": "2 cells of Ca₃V₂O₈(100) on 6 of SrO₂(001), with [001] along [100], in 74.8 Å² and 238 atoms; the film is strained by +0.4% and −3.4% in the plane and +1.1% along its normal", "values": {"valence_offset_eV": -1.59, "conduction_offset_eV": -1.29, "work_of_separation_J_per_m2": 0.7, "shortest_distance_across_A": 2.27, "interface_dipole_eV": -0.02, "alignment": "staggered (type II), with the lower conduction edge in Ca₃V₂O₈ and the higher valence edge in SrO₂"}, "standard_errors": {}, "definitions": {"valence_offset_eV": "The film's valence edge less the substrate's.", "conduction_offset_eV": "The film's conduction edge less the substrate's.", "work_of_separation_J_per_m2": "The energy to part the interface into two relaxed slabs, with the film still strained.", "shortest_distance_across_A": "The shortest distance between an atom of the substrate and one of the film.", "interface_dipole_eV": "How far joining raises the film's levels against the substrate's, from where a common vacuum level puts them."}, "search": ["the learned potential PET-MAD, with D3's dispersion, relaxed 32 placings, and has a work of separation of 0.74 J/m² for this one", "SrO₂ ends, before relaxing and in one cell of its face, in O, Sr at 0.7 Å, O at 1.5 Å", "Ca₃V₂O₈ ends, before relaxing and in one cell of its face, in O, CaO at 0.4 Å, V at 1.2 Å, CaO₂ at 1.9 Å (the cut goes through a plane of O₂, and leaves it partly filled, with O)"], "other_endings": [], "bonding": "shortest distance across 2.27 Å (Ca–O, the film's atom first); contacts within 1.17 times their covalent radii and 0.7 Å of both atoms' shortest: Ca–O 2.7 per nm² at 2.27–2.33 Å, O–Sr 5.3 per nm² at 2.56–2.69 Å", "structure": {"cell_A": [[7.063, 0.0, 0.0], [0.0, 10.595, 0.0], [0.0, 0.0, 56.0]], "symbols": "O Sr O O Sr O O Sr O O Sr O O Sr O O Sr O O Sr O O Sr O O Sr O O Sr O O Sr O O Sr O O Sr O O Sr O O Sr O O Sr O O Sr O O Sr O O Sr O O Sr O O Sr O O Sr O O Sr O O Sr O O Sr O O Sr O O Sr O O Sr O O Sr O O Sr O O Sr O O Sr O O Sr O O Sr O O Sr O O Sr O O Ca O V O O Ca O O V O Ca O O Ca O V O O Ca O O V O Ca O O Ca O V O O Ca O O V O Ca O O Ca O V O O Ca O O V O Ca O O Ca O V O O Ca O O V O Ca O O Ca O V O O Ca O O V O Ca O O Ca O V O O Ca O O V O Ca O O Ca O V O O Ca O O V O Ca O O Ca O V O O Ca O O V O Ca O O Ca O V O O Ca O O V O Ca O", "substrate_atoms": 108, "positions_from_the_learned_potential_A": [[3.53, 3.52, 7.4], [1.76, 1.76, 8.2], [3.53, 3.53, 8.91], [1.76, 1.77, 10.75], [7.06, 0.0, 11.5], [1.77, 1.77, 12.24], [0.0, 0.0, 14.07], [1.77, 1.77, 14.82], [0.0, 0.0, 15.57], [1.77, 1.77, 17.39], [0.0, 0.0, 18.14], [1.77, 1.77, 18.89], [0.0, 0.0, 20.71], [1.76, 1.74, 21.42], [0.03, 10.59, 22.21], [1.76, 1.7, 24.33], [7.02, 0.04, 25.35], [1.81, 2.02, 25.8], [3.53, 7.06, 7.4], [1.76, 5.29, 8.2], [3.53, 7.06, 8.91], [1.76, 5.3, 10.75], [7.06, 3.53, 11.5], [1.77, 5.3, 12.24], [0.0, 3.53, 14.07], [1.77, 5.3, 14.82], [0.0, 3.53, 15.57], [1.77, 5.3, 17.39], [0.0, 3.53, 18.14], [1.77, 5.3, 18.89], [0.0, 3.53, 20.71], [1.75, 5.32, 21.47], [0.04, 3.48, 22.19], [1.71, 5.28, 23.98], [7.06, 3.53, 24.71], [1.8, 5.23, 25.47], [3.53, 10.59, 7.4], [1.76, 8.82, 8.2], [3.53, 10.59, 8.91], [1.76, 8.83, 10.75], [7.06, 7.06, 11.5], [1.77, 8.83, 12.24], [0.0, 7.06, 14.07], [1.77, 8.83, 14.82], [0.0, 7.06, 15.57], [1.77, 8.83, 17.39], [0.0, 7.06, 18.14], [1.77, 8.83, 18.89], [0.0, 7.06, 20.71], [1.75, 8.82, 21.49], [0.01, 7.08, 22.2], [1.77, 8.78, 24.35], [7.02, 7.0, 25.17], [1.77, 8.82, 25.84], [7.06, 3.52, 7.4], [5.29, 1.76, 8.2], [7.06, 3.53, 8.91], [5.29, 1.77, 10.75], [3.53, 0.0, 11.5], [5.3, 1.77, 12.24], [3.53, 0.0, 14.07], [5.3, 1.77, 14.82], [3.53, 0.0, 15.57], [5.3, 1.77, 17.39], [3.53, 0.0, 18.14], [5.3, 1.77, 18.89], [3.53, 0.0, 20.71], [5.31, 1.73, 21.48], [3.5, 10.58, 22.21], [5.29, 1.78, 24.01], [3.58, 10.59, 24.84], [5.24, 1.85, 25.5], [7.06, 7.06, 7.4], [5.29, 5.29, 8.2], [7.06, 7.06, 8.91], [5.29, 5.3, 10.75], [3.53, 3.53, 11.5], [5.3, 5.3, 12.24], [3.53, 3.53, 14.07], [5.3, 5.3, 14.82], [3.53, 3.53, 15.57], [5.3, 5.3, 17.39], [3.53, 3.53, 18.14], [5.3, 5.3, 18.89], [3.53, 3.53, 20.71], [5.32, 5.31, 21.44], [3.51, 3.49, 22.18], [5.34, 5.35, 23.9], [3.55, 3.57, 24.54], [5.3, 5.13, 25.37], [7.06, 10.59, 7.4], [5.29, 8.82, 8.2], [7.06, 10.59, 8.91], [5.29, 8.83, 10.75], [3.53, 7.06, 11.5], [5.3, 8.83, 12.24], [3.53, 7.06, 14.07], [5.3, 8.83, 14.82], [3.53, 7.06, 15.57], [5.3, 8.83, 17.39], [3.53, 7.06, 18.14], [5.3, 8.83, 18.89], [3.53, 7.06, 20.71], [5.32, 8.83, 21.54], [3.52, 7.09, 22.2], [5.37, 8.89, 24.22], [3.56, 6.96, 24.76], [5.2, 8.77, 25.71], [3.75, 10.01, 48.6], [4.49, 7.98, 47.94], [1.1, 9.86, 47.89], [2.6, 10.45, 47.45], [6.06, 1.37, 46.86], [5.67, 9.16, 46.37], [0.86, 8.17, 46.32], [2.92, 9.52, 46.01], [2.69, 1.58, 47.1], [6.02, 0.11, 45.72], [0.43, 10.57, 44.91], [4.28, 2.79, 44.69], [4.8, 0.45, 44.54], [1.97, 7.72, 44.22], [2.48, 0.07, 43.91], [6.3, 8.06, 43.72], [0.76, 2.72, 43.03], [3.93, 9.24, 42.53], [3.73, 1.22, 42.18], [5.9, 0.05, 42.2], [0.8, 1.48, 41.86], [1.01, 9.5, 42.21], [3.98, 8.0, 41.36], [5.49, 8.06, 40.62], [2.19, 0.08, 40.5], [2.75, 2.87, 40.17], [6.92, 10.5, 39.92], [0.42, 7.99, 39.58], [4.18, 0.03, 39.46], [5.7, 0.07, 38.72], [1.8, 1.29, 38.22], [1.61, 9.17, 37.88], [3.77, 8.0, 37.89], [5.74, 9.43, 37.56], [5.95, 1.55, 37.9], [1.86, 0.05, 37.06], [3.36, 0.11, 36.32], [0.07, 2.73, 36.2], [0.63, 0.22, 35.86], [4.8, 7.85, 35.61], [5.36, 0.04, 35.28], [2.06, 7.98, 35.15], [3.57, 2.72, 34.42], [6.74, 9.24, 33.92], [6.55, 1.22, 33.57], [1.65, 0.05, 33.58], [3.62, 1.48, 33.25], [3.82, 9.5, 33.6], [6.81, 8.0, 32.78], [1.24, 7.98, 32.01], [5.02, 0.04, 31.91], [5.6, 3.04, 31.52], [2.72, 10.37, 31.25], [3.29, 7.94, 31.03], [7.04, 0.23, 30.97], [1.43, 0.1, 30.13], [4.58, 1.42, 29.66], [4.79, 9.2, 29.16], [6.74, 7.79, 29.58], [1.31, 9.43, 29.02], [1.74, 1.63, 29.43], [4.92, 0.19, 28.49], [6.39, 0.66, 27.82], [3.01, 2.58, 27.79], [3.64, 0.26, 27.37], [3.75, 4.72, 48.6], [4.49, 2.68, 47.94], [1.1, 4.57, 47.89], [2.6, 5.15, 47.45], [6.06, 6.67, 46.86], [5.67, 3.86, 46.37], [0.86, 2.88, 46.32], [2.92, 4.22, 46.01], [2.69, 6.88, 47.1], [6.02, 5.41, 45.72], [0.43, 5.28, 44.91], [4.28, 8.09, 44.69], [4.8, 5.75, 44.54], [1.97, 2.42, 44.22], [2.48, 5.37, 43.91], [6.3, 2.77, 43.72], [0.76, 8.02, 43.03], [3.93, 3.94, 42.53], [3.73, 6.52, 42.18], [5.9, 5.35, 42.2], [0.8, 6.78, 41.86], [1.01, 4.2, 42.21], [3.98, 2.7, 41.36], [5.49, 2.76, 40.62], [2.19, 5.38, 40.5], [2.75, 8.16, 40.17], [6.92, 5.2, 39.92], [0.42, 2.69, 39.58], [4.18, 5.33, 39.46], [5.7, 5.37, 38.72], [1.8, 6.59, 38.22], [1.61, 3.87, 37.88], [3.77, 2.7, 37.89], [5.74, 4.13, 37.56], [5.95, 6.85, 37.9], [1.86, 5.35, 37.06], [3.36, 5.41, 36.32], [0.07, 8.03, 36.2], [0.63, 5.52, 35.86], [4.8, 2.55, 35.61], [5.36, 5.34, 35.28], [2.06, 2.68, 35.15], [3.57, 8.02, 34.42], [6.74, 3.94, 33.92], [6.55, 6.52, 33.57], [1.65, 5.35, 33.58], [3.62, 6.78, 33.25], [3.82, 4.2, 33.6], [6.79, 2.7, 32.76], [1.27, 2.71, 32.13], [5.11, 5.37, 31.87], [5.57, 8.25, 31.62], [2.79, 4.97, 31.18], [3.25, 2.65, 31.15], [0.1, 5.43, 30.74], [1.61, 5.34, 29.98], [4.74, 6.4, 29.77], [4.89, 4.0, 28.23], [6.62, 2.74, 29.32], [1.55, 4.12, 28.79], [1.93, 6.92, 29.39], [4.94, 5.76, 28.18], [6.43, 6.44, 27.7], [2.95, 8.48, 27.79], [3.73, 6.45, 27.23]], "relaxed_positions_A": [[3.53, 3.52, 7.4], [1.76, 1.76, 8.2], [3.53, 3.53, 8.91], [1.76, 1.77, 10.75], [7.06, 0.0, 11.5], [1.77, 1.77, 12.24], [0.0, 0.0, 14.07], [1.77, 1.77, 14.82], [0.0, 0.0, 15.57], [1.77, 1.77, 17.39], [0.0, 0.0, 18.14], [1.77, 1.77, 18.89], [0.0, 0.0, 20.71], [1.75, 1.74, 21.39], [0.03, 10.6, 22.21], [1.74, 1.7, 24.33], [7.01, 0.04, 25.31], [1.81, 2.05, 25.79], [3.53, 7.06, 7.4], [1.76, 5.29, 8.2], [3.53, 7.06, 8.91], [1.76, 5.3, 10.75], [7.06, 3.53, 11.5], [1.77, 5.3, 12.24], [0.0, 3.53, 14.07], [1.77, 5.3, 14.82], [0.0, 3.53, 15.57], [1.77, 5.3, 17.39], [0.0, 3.53, 18.14], [1.77, 5.3, 18.89], [0.0, 3.53, 20.71], [1.75, 5.32, 21.46], [0.03, 3.47, 22.19], [1.71, 5.3, 23.97], [7.06, 3.54, 24.67], [1.79, 5.24, 25.46], [3.53, 10.59, 7.4], [1.76, 8.82, 8.2], [3.53, 10.59, 8.91], [1.76, 8.83, 10.75], [7.06, 7.06, 11.5], [1.77, 8.83, 12.24], [0.0, 7.06, 14.07], [1.77, 8.83, 14.82], [0.0, 7.06, 15.57], [1.77, 8.83, 17.39], [0.0, 7.06, 18.14], [1.77, 8.83, 18.89], [0.0, 7.06, 20.71], [1.74, 8.83, 21.46], [0.01, 7.09, 22.2], [1.75, 8.8, 24.33], [7.01, 7.0, 25.13], [1.75, 8.81, 25.83], [7.06, 3.52, 7.4], [5.29, 1.76, 8.2], [7.06, 3.53, 8.91], [5.29, 1.77, 10.75], [3.53, 0.0, 11.5], [5.3, 1.77, 12.24], [3.53, 0.0, 14.07], [5.3, 1.77, 14.82], [3.53, 0.0, 15.57], [5.3, 1.77, 17.39], [3.53, 0.0, 18.14], [5.3, 1.77, 18.89], [3.53, 0.0, 20.71], [5.31, 1.74, 21.47], [3.49, 10.59, 22.21], [5.3, 1.76, 24.03], [3.57, 10.6, 24.79], [5.21, 1.88, 25.52], [7.06, 7.06, 7.4], [5.29, 5.29, 8.2], [7.06, 7.06, 8.91], [5.29, 5.3, 10.75], [3.53, 3.53, 11.5], [5.3, 5.3, 12.24], [3.53, 3.53, 14.07], [5.3, 5.3, 14.82], [3.53, 3.53, 15.57], [5.3, 5.3, 17.39], [3.53, 3.53, 18.14], [5.3, 5.3, 18.89], [3.53, 3.53, 20.71], [5.31, 5.31, 21.43], [3.49, 3.48, 22.17], [5.34, 5.34, 23.9], [3.54, 3.58, 24.51], [5.29, 5.14, 25.37], [7.06, 10.59, 7.4], [5.29, 8.82, 8.2], [7.06, 10.59, 8.91], [5.29, 8.83, 10.75], [3.53, 7.06, 11.5], [5.3, 8.83, 12.24], [3.53, 7.06, 14.07], [5.3, 8.83, 14.82], [3.53, 7.06, 15.57], [5.3, 8.83, 17.39], [3.53, 7.06, 18.14], [5.3, 8.83, 18.89], [3.53, 7.06, 20.71], [5.32, 8.83, 21.51], [3.52, 7.11, 22.2], [5.37, 8.88, 24.23], [3.55, 6.96, 24.72], [5.16, 8.78, 25.72], [3.78, 10.01, 48.58], [4.51, 7.98, 47.92], [1.12, 9.87, 47.87], [2.62, 10.45, 47.43], [6.08, 1.37, 46.84], [5.7, 9.16, 46.35], [0.88, 8.17, 46.3], [2.94, 9.52, 45.99], [2.71, 1.58, 47.08], [6.04, 0.11, 45.7], [0.45, 10.57, 44.89], [4.3, 2.79, 44.67], [4.82, 0.45, 44.52], [1.99, 7.72, 44.2], [2.51, 0.07, 43.89], [6.32, 8.06, 43.7], [0.78, 2.72, 43.01], [3.95, 9.24, 42.51], [3.76, 1.22, 42.16], [5.92, 0.05, 42.18], [0.83, 1.48, 41.84], [1.03, 9.5, 42.19], [4.0, 8.0, 41.35], [5.51, 8.06, 40.6], [2.22, 0.08, 40.48], [2.78, 2.87, 40.15], [6.94, 10.5, 39.9], [0.44, 7.99, 39.57], [4.21, 0.03, 39.44], [5.72, 0.08, 38.7], [1.83, 1.29, 38.21], [1.63, 9.17, 37.86], [3.8, 8.0, 37.87], [5.77, 9.43, 37.54], [5.97, 1.55, 37.88], [1.88, 0.05, 37.04], [3.39, 0.11, 36.3], [0.09, 2.73, 36.18], [0.65, 0.22, 35.84], [4.82, 7.85, 35.59], [5.38, 0.04, 35.26], [2.08, 7.98, 35.13], [3.59, 2.72, 34.4], [6.77, 9.24, 33.9], [6.57, 1.22, 33.55], [1.67, 0.05, 33.56], [3.64, 1.48, 33.23], [3.85, 9.5, 33.58], [6.83, 8.0, 32.75], [1.28, 7.98, 32.01], [5.04, 0.03, 31.87], [5.63, 3.04, 31.5], [2.74, 10.36, 31.24], [3.31, 7.95, 30.97], [7.07, 0.21, 30.98], [1.46, 0.08, 30.13], [4.61, 1.39, 29.67], [4.8, 9.18, 29.14], [6.75, 7.77, 29.55], [1.35, 9.4, 29.02], [1.76, 1.61, 29.41], [4.93, 0.18, 28.48], [6.41, 0.64, 27.82], [3.0, 2.55, 27.73], [3.65, 0.25, 27.36], [3.78, 4.72, 48.58], [4.51, 2.69, 47.92], [1.12, 4.57, 47.87], [2.62, 5.15, 47.43], [6.08, 6.67, 46.84], [5.7, 3.86, 46.35], [0.88, 2.88, 46.3], [2.94, 4.22, 45.99], [2.71, 6.88, 47.08], [6.04, 5.41, 45.7], [0.45, 5.28, 44.89], [4.3, 8.09, 44.67], [4.82, 5.75, 44.52], [1.99, 2.42, 44.2], [2.51, 5.37, 43.89], [6.32, 2.77, 43.7], [0.78, 8.02, 43.01], [3.95, 3.94, 42.51], [3.76, 6.52, 42.16], [5.92, 5.35, 42.18], [0.83, 6.78, 41.84], [1.03, 4.2, 42.19], [4.0, 2.7, 41.35], [5.51, 2.76, 40.6], [2.22, 5.38, 40.48], [2.78, 8.17, 40.15], [6.94, 5.2, 39.9], [0.44, 2.69, 39.57], [4.21, 5.33, 39.44], [5.72, 5.37, 38.7], [1.83, 6.59, 38.21], [1.63, 3.87, 37.86], [3.8, 2.7, 37.87], [5.77, 4.13, 37.54], [5.97, 6.85, 37.88], [1.88, 5.35, 37.04], [3.39, 5.41, 36.3], [0.09, 8.03, 36.18], [0.65, 5.52, 35.84], [4.82, 2.55, 35.59], [5.38, 5.34, 35.26], [2.08, 2.68, 35.13], [3.59, 8.02, 34.4], [6.77, 3.94, 33.9], [6.57, 6.52, 33.55], [1.67, 5.35, 33.56], [3.64, 6.78, 33.23], [3.85, 4.2, 33.58], [6.81, 2.7, 32.74], [1.3, 2.71, 32.12], [5.12, 5.37, 31.84], [5.59, 8.25, 31.6], [2.81, 4.96, 31.17], [3.26, 2.66, 31.1], [0.12, 5.44, 30.75], [1.62, 5.33, 29.96], [4.75, 6.39, 29.76], [4.88, 3.97, 28.24], [6.63, 2.71, 29.29], [1.56, 4.09, 28.79], [1.95, 6.9, 29.36], [4.94, 5.74, 28.16], [6.44, 6.41, 27.7], [2.96, 8.48, 27.72], [3.74, 6.44, 27.22]], "largest_force_eV_per_A": 0.034}, "notes_on_the_results": {"warnings": ["Ca₃V₂O₈'s bare levels, and so the dipole, are those of its partly filled plane, and may be far from a real surface's. So may the line-up, where the crystals hardly bond."]}, "run_times": ["structure search with the learned potential PET-MAD and D3 (238 atoms): 695 s on 16 vCPUs (AMD EPYC).", "r²SCAN+rVV10 potentials and edges of a bulk crystal in our DFT code, 2 runs (3 to 13 atoms): 6 to 7 s each on 16 vCPUs (AMD EPYC, Intel Xeon).", "HSE06 band edges of a bulk crystal in our DFT code, 2 runs (3 to 13 atoms): 8 to 10 s each on 16 vCPUs (AMD EPYC, Intel Xeon).", "r²SCAN+rVV10 relaxation of a slab in our DFT code, 3 runs (108 to 238 atoms): 190 to 611 s each on 16 vCPUs (AMD EPYC, Intel Xeon).", "r²SCAN+rVV10 single point of a slab in our DFT code, 3 runs (108 to 238 atoms): 64 to 498 s each on 16 vCPUs (AMD EPYC, Intel Xeon)."]}